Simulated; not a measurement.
{"formula": "CsS2", "space_group": "I-42d", "property": "Bader charges", "method": {"name": "r²SCAN+rVV10, with Bader's analysis of the density", "program": "our DFT code", "known_error": "In our tests on over 100 crystals, our DFT code's and VASP's mean charges of an element differed by 0.01 e in the median, and by about 0.3 e at most, in perchlorates, where our DFT code's match a calculation with all the electrons."}, "notes": ["Sites are numbered by element in the order of the structure's list, and are given only where an element's atoms differ by 0.05 e or more.", "A Bader charge is not an oxidation state: in a salt it's usually smaller, and in an alloy it also counts how the atoms share the space.", "Our own script averages the atoms' charges, and gives any maximum of the density on a bond between two like atoms of a non-metal or metalloid to those atoms.", "The remaining notes are on the crystal's structure and ground state.", "The gap in r²SCAN+rVV10 is typically 20 to 30% too narrow, by our tests."], "structure": {"cell": {"a": 11.379, "c": 13.015}, "sites": [["Cs", "8c", 0, 0, 0.168], ["Cs", "8d", 0.2991, 0.25, 0.125], ["S", "16e", 0.0729, 0.2359, 0.3133], ["S", "16e", 0.1043, 0.6604, 0.641]], "relaxed_in": "r²SCAN+rVV10", "starting_structure": "a guess, made by putting other elements into another crystal's structure, and relaxing or resizing it with learned potentials"}, "values": {"mean_charges_e": {"Cs": 0.82, "S": -0.41}, "charges_of_unlike_sites_e": {"S1": -0.65, "S2": -0.17}, "mean_basin_volumes_Å3": {"Cs": 39.3, "S": 32.6}}, "ground_state": {"method": "r²SCAN+rVV10", "program": "our DFT code", "energy_above_hull_meV_per_atom": 37, "magnetic_order": "none"}, "run_times": {"this_property": ["Our DFT code, r²SCAN+rVV10 single point with Bader charges (24 atoms, 75 k-points): 11 s on 16 vCPUs (AMD EPYC)."]}}